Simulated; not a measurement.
{"formula": "Cm5Tc2O12", "space_group": "C2/m", "property": "orbital make-up of the electronic states", "method": {"name": "r²SCAN, with Löwdin's projections of the states", "program": "our DFT code", "known_error": "In our tests on 61 crystals, our DFT code and VASP agreed within 0.05 eV on a centre and 1 point on a share nine times in ten, but another choice of orbitals often changes a share by 10 to 60% of itself, and typically moves a centre by 0.1 eV, or by 0.3 for an early metal's d and 0.7 for a metal's p."}, "notes": ["Our DFT code projects the states on free atoms' orbitals, made orthogonal by Löwdin's method, and our own script averages over energy, so counts and shares are approximate.", "A shell's centre is the mean energy of the middle 80% of its filled states, over all its element's atoms, and its marks are the means around their 10% and 90% points. Its count includes its share of the bonds, so a formally empty shell has one too.", "What a shell has below the lowest energy that is counted, as in the 2s bands of N, O and F, is left out, so its count can be short.", "Energies are from the valence-band top, and states are counted down to −12 eV. A shell may have gaps between its marks, so its centre is a mean and needn't be a level. Weight in a distant band can pull a mark far out, and the centre too.", "In reality the 5f states of Cm are much changed by spin–orbit coupling and by correlation, which are left out, so their figures are only a rough guide.", "The shares of the highest filled and the lowest empty state are means over any states that are degenerate with them. Those within 0.3 eV can differ, since a flatter band nearby can outweigh that state.", "The rest of the states lies in shells that aren't named, such as most elements' outer s, or in no orbital, as between the atoms. Most metals' empty p shells aren't projected on, so their neighbours' counts and shares take in part of that weight.", "The d shell of Cm is wide enough to take in part of the neighbours' states, so its weight in the filled states can be too high.", "The remaining notes are on the crystal's structure and ground state.", "Nearly all the compounds of Cm from which the hull is built are copies of like elements' compounds, so a missing competing phase is likelier than usual.", "The ground state's band edges weren't searched for again with spin–orbit coupling, so its gap with that may be too wide. The ground state's two gaps alone don't show whether spin–orbit coupling has inverted the bands.", "With spin–orbit coupling a gap in r²SCAN is usually too narrow, unless the bands are inverted, so it needn't be nearer the real one than the gap without.", "r²SCAN can choose the wrong magnetic order, or give one to a crystal that really has none."], "caution": "The crystal's structure or ground state is in some doubt; see the notes after the results.", "structure": {"cell": {"a": 12.713, "b": 5.771, "c": 7.663, "beta": 107.74}, "sites": [["Cm", "2a", 0, 0, 0], ["Cm", "4i", 0.3066, 0, 0.1444], ["Cm", "4i", 0.3119, 0, 0.6685], ["Tc", "4h", 0, 0.222, 0.5], ["O", "4i", 0.0004, 0, 0.6961], ["O", "4i", 0.4992, 0, 0.3303], ["O", "8j", 0.155, 0.2518, 0.0765], ["O", "8j", 0.1606, 0.2495, 0.58]], "relaxed_in": "r²SCAN", "starting_structure": "a guess, made by putting other elements into another crystal's structure, with its cell estimated from like compounds, by learned potentials and a fit to DFT's volumes"}, "values": {"filled_shells": {"Cm 6d": {"electrons_per_atom": 1.2, "centre_eV": -3.73, "lower_mark_eV": -5.7, "upper_mark_eV": -1.7}, "Cm 5f": {"electrons_per_atom": 7.1, "centre_eV": -1.33, "lower_mark_eV": -2.8, "upper_mark_eV": -0.7}, "Tc 4d": {"electrons_per_atom": 4.8, "centre_eV": -4.1, "lower_mark_eV": -6.7, "upper_mark_eV": -0.3}, "O 2p": {"electrons_per_atom": 4.8, "centre_eV": -3.59, "lower_mark_eV": -5.9, "upper_mark_eV": -1.5}}, "shares_within_0.3_eV_of_the_valence_band_top_percent": {"Tc 4d": 42, "O 2p": 38, "Cm 5f": 15, "Cm 6d": 3, "the rest": 2}, "shares_within_0.3_eV_of_the_conduction_band_bottom_percent": {"Tc 4d": 54, "O 2p": 37, "Cm 5f": 5, "Cm 6d": 2, "the rest": 3}, "shares_of_the_highest_filled_state_percent": {"Tc 4d": 44, "O 2p": 39, "Cm 5f": 13, "Cm 6d": 2, "the rest": 2}, "shares_of_the_lowest_empty_state_percent": {"Tc 4d": 57, "O 2p": 36, "Cm 6d": 3, "Cm 5f": 3, "the rest": 2}}, "ground_state": {"method": "r²SCAN", "program": "our DFT code", "energy_above_hull_meV_per_atom": 0, "magnetic_order": "antiferromagnetic"}, "notes_on_the_results": {"notes": ["The remaining notes are on the crystal's structure and ground state.", "Without a U, the gap in r²SCAN of a compound with moments on an open d shell can be several times too narrow."]}, "run_times": {"this_property": ["Our DFT code, r²SCAN single point with density of states (38 atoms, 80 k-points, 378-point k-mesh for the density of states, spin-polarised): 7.2 min on 16 vCPUs (Intel Xeon)."]}}